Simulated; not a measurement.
{"series": "Pairs of a vacancy of O with a defect on a site of Si in orthorhombic Si2N2O, at the charge -1", "what_changes": "the partner", "about": "These values are gathered from the members' own records, and the series may have further members that aren't given here. A pair of members is compared in the methods that have both. The methods disagree on it if two put it in opposite orders, each by more than any stated margin, and it's otherwise too close to tell if one is within that margin. Signs are counted likewise. A percentage is null where the mean size is within the margin. Agreement between methods doesn't show that they're right.", "quantities": [{"quantity": "the relaxation volume with the Fermi level tied to the valence band's edge, in Å³", "methods_and_checks": ["Plane-wave PAW DFT, from supercells' stresses, with each method on its own lattice. Against measurements, and as a share of their mean size, HSE06 missed the volumes of 12 dopants in Si, Ge, GaAs and diamond by 20% on average, the pressure shifts of 16 levels in Si, Ge, GaAs and InP by 19%, and the traceless dipoles of 6 defects in Si and diamond by 26%, with every clear sign right. Most of those levels' shifts are largely the band's own. No other host was checked, and so no oxide or nitride."], "members": [{"member": "Al on a site of Si", "HSE06": 1.3, "DD-r²SCAN": 1.7, "r²SCAN": 2.4}, {"member": "B on a site of Si", "HSE06": -3.5, "DD-r²SCAN": -3.1, "r²SCAN": -2.6}, {"member": "a vacancy of Si", "HSE06": 6.6, "DD-r²SCAN": 6.5, "r²SCAN": 6.7}], "agreement": {"margin": 0.7, "all methods": {"on_each_member's_sign": {"agree": 3, "disagree": 0}, "on_each_pair's_order": {"agree": 3, "disagree": 0}}, "DD-r²SCAN against HSE06": {"on_each_member's_sign": {"agree": 3, "disagree": 0}, "on_each_pair's_order": {"agree": 3, "disagree": 0}, "mean_difference": 0.233, "mean_absolute_difference_as_percent_of_the_mean_size": 7.9, "mean_absolute_difference_in_changes_between_members_as_percent_of_their_mean_size": 5.0}, "r²SCAN against HSE06": {"on_each_member's_sign": {"agree": 3, "disagree": 0}, "on_each_pair's_order": {"agree": 3, "disagree": 0}, "mean_difference": 0.7, "mean_absolute_difference_as_percent_of_the_mean_size": 18.4, "mean_absolute_difference_in_changes_between_members_as_percent_of_their_mean_size": 9.9}}}]}